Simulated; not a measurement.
{"series": "Pairs of P on a site of Si with a defect on a site of Si in 3C-SiC, at the charge 0", "what_changes": "the partner", "about": "These values are gathered from the members' own records, and the series may have further members that aren't given here. A pair of members is compared in the methods that have both. The methods disagree on it if two put it in opposite orders, each by more than any stated margin, and it's otherwise too close to tell if one is within that margin. Signs are counted likewise. A percentage is null where the mean size is within the margin. Agreement between methods doesn't show that they're right.", "quantities": [{"quantity": "the relaxation volume, in Å³", "methods_and_checks": ["Plane-wave PAW DFT, from supercells' stresses, with each method on its own lattice. Against measurements, and as a share of their mean size, HSE06 missed the volumes of 12 dopants in Si, Ge, GaAs and diamond by 20% on average, the pressure shifts of 16 levels in Si, Ge, GaAs and InP by 19%, and the traceless dipoles of 6 defects in Si and diamond by 26%, with every clear sign right. Most of those levels' shifts are largely the band's own. No other host was checked, and so no oxide or nitride."], "members": [{"member": "Al on a site of Si", "HSE06": 0.9, "DD-r²SCAN": 0.9, "r²SCAN": 0.9}, {"member": "B on a site of Si", "HSE06": -9.1, "DD-r²SCAN": -8.9, "r²SCAN": -8.9}, {"member": "a vacancy of Si"}]}]}